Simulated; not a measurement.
{"reaction": "WH2Br3 + H2 → WH3Br2 + HBr", "what": "Hydrogenolysis in the gas: one H of H2 takes the place of Br on W, and that leaves with the other.", "about": "One reaction of two uncharged molecules in the gas. The first is a precursor for atomic layer or chemical vapour deposition, a fragment of one or the product of its earlier exchanges, and the other a co-reactant, etchant, by-product or radical that it may meet. Such reactions run where doses overlap, and are only analogues of those on a surface. The reaction was listed by rule, so the same pair may react faster in another way, and its molecules may never have been made. Each is taken as a monomer, though some, such as BH3 and many of Al's, dimerise. Formulas show which atoms are joined, and no multiple bonds.", "method": {"program": "PySCF 2.15.1, in Gaussian basis sets with density fitting. Elements beyond Kr have scalar-relativistic core potentials, and lighter ones no relativity.", "search": "The learned potential OrbMol-v2 searched each molecule's shapes, conformers and spins. It sought the path from random guesses with the bonds half made, and by drawing the free molecules together, and followed each saddle down on both sides. Isomers of one complex are taken to interconvert freely.", "structures": "The lowest few forms of each molecule and the lowest path's saddles were relaxed in ωB97X-D3(BJ), in def2-TZVP with def2-SVP on C and H. So were that path's intermediates, and the reactants' complex and the deepest one where the potential binds them by over 34 kJ/mol, in one whole spin. That functional also gave the harmonic vibrations (by finite differences), the dipoles, the Mayer bond orders and the Hirshfeld charges, whose free atoms are spherical, spin-restricted Hartree–Fock ones.", "energies": "Single points on those structures in def2-TZVPD, with no counterpoise correction. ωB97M-V is the main method, and each molecule has the spin that is lowest in it. Open shells are unrestricted, and so is a singlet saddle, pair's complex or molecule with a partly filled d shell, where ωB97X-D3(BJ) finds that lower. Those states were tested for stability only in that functional, from which the others start. The d⁰ molecules of Cr, Ru and Os were tested too, unless a doubt says otherwise, but are taken as open shells only where all four functionals prefer that by 8 kJ/mol or more, since exact exchange favours it. Other singlet molecules are restricted and untested. r²SCAN has no exact exchange, and usually puts barriers too low. Spin–orbit coupling is left out, but for the levels of free O, OH and halogen atoms, which are from separate first-order PBE0 runs in our DFT code.", "CCSD(T)": "On restricted Hartree–Fock orbitals with a frozen core, in def2-TZVPP, plus MP2's change on going to def2-QZVPP. It isn't extrapolated to a complete basis. Transition metals' outer s and p shells, and the d shells of Ga to Br and In to I, are correlated in these valence bases with no counterpoise correction, which overbinds their saddles and complexes (by up to 26 kJ/mol, or 39%, in a few tests in MP2).", "thermal_terms": "Ideal gases at 1 bar, of rigid rotors with unscaled harmonic vibrations, each in one conformer. The entropy of modes under about 100 cm⁻¹ is damped by Grimme's formula. All the methods share these terms.", "rates": "Transition-state theory from the free reactants over each saddle, with Eckart's tunnelling. That is in series with their meeting, as hard spheres 5 Å across, and with the products' parting, by detailed balance with such a meeting (or for a single product, with its falling apart at kT/h). They're forward rates, in the limit of high pressure, with any complex in a steady state. An error of 10 kJ/mol changes one eightfold at 300 °C. The shared entropies' error can be tenfold too, and isn't in the spread."}, "known_errors": ["Against measurements on small molecules, ωB97M-V missed three of our five marks. Its reaction enthalpies are off by 7 kJ/mol on average (8%) in 27 cases with no transition metal, which passed, and by 20 (24%) in 14 with one, which missed. Its 16 rates of abstraction are off threefold on average, which passed. Its 12 other rates are off twentyfold, and their changes between like cases by 106%, which missed. The worst are its only two of transition metals: Ti(NMe2)4 with NH3 is ten million times too slow, for no known reason, and Fe(CO)4 with H2, which changes spin, 20,000 times too fast. Its 20 activation energies are off by 7 kJ/mol (42%), which missed. In that order CCSD(T), which lacks that Ti case, is off by 6%, 16%, elevenfold, eightfold and 21%. Four more cases have no calculated rate. Nearly all the rates are of silanes and germanes, and none is of Mo, W, Ru, Rh or Ir, nor of an exchange between centres, a silylation, an addition to an oxo or a transfer of O.", "In 47 random cases with a rate, most of them small, a separate search from other random starts gave one over ten times higher in 1 (2%), by 300,000 times, and over ten times lower in 2.", "DFT refines only the potential's lowest saddle for a stage, unless that fails. "], "molecules": {"WH2Br3": {"spin": "doublet", "reacting_bonds": ["W–Br 2.41 Å, order 1.13"], "charges_e": ["W +0.35"], "dipole_D": 0.55, "symmetry_number": 1}, "H2": {"spin": "singlet", "reacting_bonds": ["H–H 0.76 Å, order 1.00"], "dipole_D": 0.0, "symmetry_number": 2}, "WH3Br2": {"spin": "doublet", "reacting_bonds": ["W–H 1.68 Å, order 0.96"], "charges_e": ["W +0.35"], "dipole_D": 0.26, "symmetry_number": 2}, "HBr": {"spin": "singlet", "reacting_bonds": ["H–Br 1.42 Å, order 0.99"], "dipole_D": 0.95, "symmetry_number": 1}}, "reaction_enthalpy_at_298_K_kJ_mol": {"ωB97M-V": 98.7, "PW6B95-D3(BJ)": 111.3, "PBE0-D3(BJ)": 106.5, "r²SCAN-D4": 113.2, "CCSD(T)": 106.6, "range": "14.5 kJ/mol, 14% of their mean size", "signs": "agree"}, "of_which_zero_point_kJ_mol": 6.4, "reaction_entropy_at_298_K_J_mol_K": 21.8, "ωB97M-V_reaction_free_energy_at_1_bar_kJ_mol": {"100 °C": 90.1, "200 °C": 87.4, "300 °C": 84.8, "400 °C": 82.2}, "paths": [{"whole_spin": "doublet", "tries": 216, "path": "The lowest found. A lower one may exist.", "stages": [{"saddle_between": "the reactants' complex and the products' complex, by descents in DFT", "imaginary_mode_cm-1": "499i", "enthalpy_over_the_free_reactants_at_298_K_kJ_mol": {"ωB97M-V": 100.7, "PW6B95-D3(BJ)": 104.9, "PBE0-D3(BJ)": 96.6, "r²SCAN-D4": 102.3, "CCSD(T)": 99.8, "range": "8.3 kJ/mol, 8% of their mean size", "signs": "agree"}, "of_which_zero_point_kJ_mol": 9.9, "entropy_at_298_K_J_mol_K": -119.5, "parting": ["W–Br 2.82 Å, order 0.39", "H–H 1.43 Å, order 0.08"], "forming": ["W–H 1.73 Å, order 0.80", "H–Br 1.47 Å, order 0.81"], "charge_on_the_first_reactants_atoms_e": -0.05, "spin_on_them": 1.01, "structure_Å": "W 0.00 0.00 0.00; Br -0.53 2.24 -0.72; Br -2.52 -0.51 -1.17; Br 2.12 0.11 1.04; H -0.82 -0.48 1.38; H 0.50 -1.03 -1.23; H -1.70 -1.56 -0.54; H -0.44 -1.67 0.13"}]}], "rates": {"°C": [100, 200, 300, 400], "log10_rate_constant_cm3_per_molecule_and_s": {"ωB97M-V": [-26.7, -23.6, -21.6, -20.1], "PW6B95-D3(BJ)": [-27.3, -24.1, -22.0, -20.5], "PBE0-D3(BJ)": [-26.2, -23.2, -21.2, -19.8], "r²SCAN-D4": [-27.0, -23.8, -21.7, -20.3], "CCSD(T)": [-26.6, -23.5, -21.5, -20.1], "range": [1.1, 0.9, 0.8, 0.7]}, "ωB97M-V_log10_chance_per_collision": [-17.9, -14.8, -12.8, -11.4], "ωB97M-V_limited_at_300_°C_by": "a saddle", "ωB97M-V_tunnelling_factor_at_the_highest_saddle": [1.1, 1.1, 1.1, 1.0]}, "doubts": ["An open 5d shell has strong spin–orbit coupling, which is left out, and can move these energies by tens of kJ/mol."], "run_times": ["search over shapes, conformers and spins, with the learned potential OrbMol-v2, 4 runs (2 to 6 atoms): 12 to 17 s each on 4 vCPUs (AMD EPYC, Intel Xeon).", "ωB97X-D3(BJ) relaxations and vibrations, and single points in four functionals, in PySCF, 4 runs (6 atoms): 493 to 2,818 s each on 16 vCPUs (AMD EPYC).", "search for forms with the ligands in other places, with the learned potential OrbMol-v2, 2 runs (6 atoms): 22 to 25 s each on 4 vCPUs (AMD EPYC).", "ωB97X-D3(BJ) relaxations and vibrations, and single points in four functionals, in PySCF, 2 runs (2 atoms): 8 to 10 s each on 4 vCPUs (AMD EPYC).", "search for a reaction's path, with the learned potential OrbMol-v2, 2 runs (8 atoms): 149 to 220 s each on 16 vCPUs (AMD EPYC, Intel Xeon).", "ωB97X-D3(BJ) saddle search and vibrations, and single points in four functionals, in PySCF (8 atoms): 3,668 s on 8 vCPUs (AMD EPYC).", "CCSD(T) in a triple-zeta basis, and MP2 in that and a quadruple-zeta one, in PySCF (8 atoms): 5,427 s on 32 vCPUs (AMD EPYC).", "CCSD(T) in a triple-zeta basis, and MP2 in that and a quadruple-zeta one, in PySCF, 2 runs (6 atoms): 1,275 to 3,387 s each on 16 vCPUs (AMD EPYC).", "CCSD(T) in a triple-zeta basis, and MP2 in that and a quadruple-zeta one, in PySCF, 2 runs (2 atoms): 4 to 6 s each on 4 vCPUs (AMD EPYC)."]}